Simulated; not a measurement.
{"material": "Pnma SrNbO₃(010) on I4/m Ga₂Te₅(121)", "family": "metals on semiconductors and insulators", "design": {"substrate": "Ga2Te5", "film": "SrNbO3", "fit": 1}, "method": "One abrupt interface between two stoichiometric slabs in vacuum, at 0 K, with the film strained to the substrate. Indices are on the axes of each space group's standard setting. Each crystal was relaxed beforehand in r²SCAN+rVV10 in VASP. The learned potential PET-MAD ranked its faces and endings, and with D3 chose the arrangement, and but for magnetic metals and some other magnets set the film's thinning and inner displacements and each slab's far face, which DFT holds as they are. r²SCAN+rVV10 in our DFT code (PAW, 480 eV, dipole correction) relaxed up to 6 Å on each side of the interface, and the same atoms of each slab alone, for up to three pairs of endings. The values are those of the pair with the highest work of separation less the cost of its two cuts, which is the potential's less what the bare slabs gain in DFT. Band edges are those of the unstrained bulk crystals in HSE06, plus any spin–orbit shift from r²SCAN in VASP, lined up by the atoms' potentials in each slab's middle, and followed to the interface along any field there.", "check_against_measurements": {"summary": "The barriers were compared with published measurements on 249 pairs, whatever face was measured and with a pair's two barriers related by its measured gap, and were 0.45 eV off for electrons and 0.53 for holes (root mean square), with the largest misses on wide gaps. Their differences between two substrates under one metal beat predicting none, though for electrons only narrowly without the gaps of over 5 eV, but those between two metals on one substrate didn't: they were 0.44 eV off against 0.38, though 70% of those measured at 0.2 eV or more had the right sign. The works were compared with those of 62 pairs, mostly from liquid drops on ceramics or glass and then raised by 28% (the median by which the solid metals' calculated surface energies exceed their liquids' measured surface tensions), and were 0.76 J/m² too high on average, most of all on nitrides, SiC and diamond, and their differences were worse than predicting none (1.04 against 0.54 J/m²). The dipole is unchecked. Where two metals' barriers were calculated to differ by 0.65 eV or more, the measured difference was typically a third of that, so a ranking of metals is the calculation's, and may not hold in real contacts. The 25 electron barriers that were calculated at 0.6 eV or less, with 1.5 eV or more for holes, were 0.5 eV too low on average. About a fifth of the library was added after this comparison: most of its magnets, ordered alloys and semimetals, every crystal of over 24 atoms, and those with Pr, Nd or a noble gas. Eleven electron barriers with those metals, seven of them Cr's, were then 0.77 eV off, or 0.43 without Cr on BN, which was 2.2 eV too low. Three more were stopped unfinished.", "properties": {"electron barrier": {"bar": "missed, with an error in a change of substrate of 0.63 eV, against a bar of 0.40 and 1.31 for predicting no change", "least_change_taken_as_resolved": "0.65 eV"}, "hole barrier": {"bar": "missed, with an error in a change of substrate of 0.80 eV, against a bar of 0.40 and 1.71 for predicting no change", "least_change_taken_as_resolved": "0.8 eV"}}, "failed": {"a barrier's change between two metals on one substrate": "an error of 0.44 eV, against a bar of 0.40 and 0.38 for predicting no change", "work of separation": "an error in a change of 1.04 J/m², against a bar of 0.45 and 0.54 for predicting no change"}}, "known_limit": "Against measurements of liquid metals on crystals with a gap, this method's works of separation did worse than predicting no change. They are those of ideal, clean faces, and can be many times the measured ones, above all on diamond, SiC and nitrides.", "warnings": ["SrNbO₃ is taken to have no magnetic order, and so has no spin here, whether or not r²SCAN would give it a moment.", "Nothing tests how far the two crystals would react in time, or whether this interface could be grown. Other faces, endings or oxygen contents can give very different values."], "caution": "Some of these results are doubtful; see the notes after them.", "substrate": {"formula": "Ga2Te5", "space_group": "I4/m", "lattice_lengths_A": [8.016, 8.016, 6.861], "face": "(121)", "cells_in_the_ending": 1, "outer_planes_before_relaxing": "Ga, Te at 0.3 Å, Te₃ at 0.8 Å, Te at 1.3 Å", "on_the_relaxed_bare_face": "each element's outermost atom lies at a depth of 0.0 Å for Te and 0.7 Å for Ga", "hse06_gap_eV": 1.5, "r2scan_rvv10_gap_without_spin_orbit_coupling_eV": 1.18, "spin_orbit_coupling_included": true, "bare_ionisation_energy_eV": 5.74, "bare_electron_affinity_eV": 4.24}, "film": {"formula": "SrNbO3", "space_group": "Pnma", "lattice_lengths_A": [5.676, 8.051, 5.684], "face": "(010)", "cells_in_the_ending": 1, "outer_planes_before_relaxing": "Sr₂O₂, Nb₂O₄ at 2.0 Å", "on_the_relaxed_bare_face": "each element's outermost atom lies at a depth of 0.0 Å for O, 0.3 Å for Sr and 1.9 Å for Nb", "note": "The lattice lengths are the unstrained crystal's, and the bare levels the strained film's.", "bare_work_function_eV": 1.79}, "fit": "4 cells of SrNbO₃(010) on 2 of Ga₂Te₅(121), with [100] along [11-3], in 138.8 Å² and 218 atoms; the film is strained by +4.3% and +3.1% in the plane and −1.8% along its normal", "values": {"electron_barrier_eV": 0.12, "hole_barrier_eV": 1.38, "work_of_separation_J_per_m2": 1.17, "shortest_distance_across_A": 3.29, "interface_dipole_eV": -2.57}, "standard_errors": {"work_of_separation_J_per_m2": 0.03, "electron_barrier_eV": 0.39, "hole_barrier_eV": 0.39, "interface_dipole_eV": 0.23, "shortest_distance_across_A": 0.65}, "definitions": {"electron_barrier_eV": "The substrate's conduction edge less the Fermi level.", "hole_barrier_eV": "The Fermi level less the substrate's valence edge.", "work_of_separation_J_per_m2": "The energy to part the interface into two relaxed slabs, with the film still strained.", "shortest_distance_across_A": "The shortest distance between an atom of the substrate and one of the film.", "interface_dipole_eV": "How far joining raises the film's levels against the substrate's, from where a common vacuum level puts them.", "standard_errors": "Rough allowances for tied endings, a field in a slab, charge in r²SCAN's bands or a semimetal's gap on the k-mesh. They aren't statistical, and leave out the method's own error."}, "search": ["the learned potential PET-MAD, with D3's dispersion, relaxed 32 placings of 2 pairs of endings, and has a work of separation of 1.25 J/m² for this one", "Ga₂Te₅ ends, before relaxing and in one cell of its face, in Ga, Te at 0.3 Å, Te₃ at 0.8 Å, Te at 1.3 Å", "SrNbO₃ ends, before relaxing and in one cell of its face, in Sr₂O₂, Nb₂O₄ at 2.0 Å"], "other_endings": ["in the same DFT with SrNbO₃ ending in Nb₂O₄, Sr₂O₂ at 2.1 Å, which ranks 0.08 J/m² behind: electron barrier 0.78 eV, hole barrier 0.72 eV, dipole −2.81 eV and work of separation 1.12 J/m², with a bare work function of 2.21 eV for SrNbO₃ and O–Ga nearest across (its joined cell's furthest atom, of Te, moved 1.44 Å; less sure, for a rearranged joined cell)", "another pair of endings ties with the first, in this ranking or in the potential's alone, so its values could have come first"], "bonding": "shortest distance across 3.29 Å (O–Te, the film's atom first); contacts within 1.17 times their covalent radii and 0.7 Å of both atoms' shortest: Sr–Te 10.1 per nm² at 3.30–3.71 Å", "structure": {"cell_A": [[-5.329, 10.472, 0.0], [-7.922, -10.472, 0.0], [0.0, 0.0, 46.08]], "symbols": "Ga Te Te Te Te Te Ga Ga Te Te Te Te Te Ga Ga Te Te Te Te Te Ga Ga Te Te Te Te Te Ga Ga Te Te Te Te Te Ga Ga Te Te Te Te Te Ga Ga Te Te Te Te Te Ga Ga Te Te Te Te Te Ga Ga Te Te Te Te Te Ga Ga Te Te Te Te Te Ga Ga Te Te Te Te Te Ga Ga Te Te Te Te Te Ga Ga Te Te Te Te Te Ga Ga Te Te Te Te Te Ga O O Nb Nb O O Sr Sr O O O O Nb Nb O O Sr Sr O O O O Nb Nb O O Sr Sr O O O O Nb Nb O O Sr Sr O O O O Nb Nb O O Sr Sr O O O O Nb Nb O O Sr Sr O O O O Nb Nb O O Sr Sr O O O O Nb Nb O O Sr Sr O O O O Nb Nb O O Sr Sr O O O O Nb Nb O O Sr Sr O O O O Nb Nb O O Sr Sr O O O O Nb Nb O O Sr Sr O O", "substrate_atoms": 98, "positions_from_the_learned_potential_A": [[-8.05, -5.01, 7.46], [-10.44, -4.46, 6.75], [-3.81, 0.03, 7.18], [-0.94, 1.81, 7.5], [-5.25, 3.42, 7.31], [-5.69, 7.82, 7.84], [-9.64, -2.3, 7.99], [-4.53, 0.23, 9.65], [-0.58, 0.56, 9.97], [-8.65, -5.49, 10.41], [-4.85, 6.8, 10.57], [-10.28, -2.06, 10.61], [-3.79, 2.4, 10.99], [-7.68, -7.74, 11.31], [-9.46, -5.27, 12.9], [-4.15, 5.51, 13.2], [-12.2, -0.51, 13.57], [-3.07, 1.2, 13.7], [-8.5, -7.56, 13.83], [-8.62, -3.11, 14.19], [-11.23, -2.8, 14.49], [-13.01, -0.33, 16.08], [-9.0, -0.02, 16.38], [-2.5, 4.42, 16.75], [-7.92, -4.34, 16.87], [-4.13, 7.85, 17.0], [-5.55, 1.82, 17.37], [-1.54, 2.13, 17.67], [-3.31, 4.6, 19.26], [-5.92, 4.91, 19.56], [-7.35, -1.11, 19.92], [-4.85, 0.6, 20.05], [-2.35, 2.32, 20.18], [-10.4, -3.71, 20.54], [-5.09, 7.07, 20.85], [-8.13, -0.69, 22.42], [-10.73, -0.52, 22.83], [-4.32, 3.9, 23.19], [-9.8, -4.91, 23.09], [-7.27, -3.05, 23.31], [-8.51, -9.0, 23.55], [-3.11, 1.67, 24.01], [-4.82, 4.08, 25.8], [-8.69, -6.0, 26.11], [-9.01, -1.53, 26.56], [-6.6, 0.01, 26.9], [-3.84, 1.8, 26.63], [-3.82, 6.39, 26.74], [-7.61, -3.61, 26.02], [-6.76, 5.46, 7.46], [-3.81, -4.46, 6.75], [-10.44, 0.03, 7.18], [-7.57, 1.81, 7.5], [-6.55, -7.05, 7.31], [-6.99, -2.65, 7.84], [-3.02, -2.3, 7.99], [-11.16, 0.23, 9.65], [-7.21, 0.56, 9.97], [-7.35, 4.99, 10.41], [-6.14, -3.67, 10.57], [-3.65, -2.06, 10.61], [-10.42, 2.4, 10.99], [-6.39, 2.73, 11.31], [-8.16, 5.2, 12.9], [-5.44, -4.96, 13.2], [-5.57, -0.51, 13.57], [-9.7, 1.2, 13.7], [-7.2, 2.92, 13.83], [-7.33, 7.36, 14.19], [-4.61, -2.8, 14.49], [-6.39, -0.33, 16.08], [-2.37, -0.02, 16.38], [-9.12, 4.42, 16.75], [-6.63, 6.14, 16.87], [-5.42, -2.62, 17.0], [-6.85, -8.65, 17.37], [-8.16, 2.13, 17.67], [-4.61, -5.87, 19.26], [-7.22, -5.56, 19.56], [-6.05, 9.36, 19.92], [-11.47, 0.6, 20.05], [-8.98, 2.32, 20.18], [-3.77, -3.71, 20.54], [-6.39, -3.4, 20.85], [-1.49, -0.67, 22.43], [-4.1, -0.49, 22.85], [-5.62, -6.6, 23.17], [-8.55, 5.56, 23.05], [-5.97, 7.43, 23.31], [-7.24, 1.46, 23.55], [-9.76, 1.63, 24.02], [-6.09, -6.36, 25.78], [-7.4, 4.48, 26.14], [-2.27, -1.44, 26.48], [-13.07, -0.0, 26.86], [-10.38, 1.86, 26.64], [-5.13, -4.03, 26.7], [-6.3, 6.86, 25.99], [-8.04, -3.98, 39.33], [-9.36, -1.36, 39.31], [-7.4, -2.02, 39.26], [-11.34, -0.69, 39.26], [-6.72, -0.06, 39.23], [-5.38, -2.67, 39.22], [-6.04, -4.62, 37.54], [-4.75, -0.7, 37.54], [-7.47, -2.1, 37.36], [-11.24, -0.67, 37.36], [-5.36, -2.63, 35.49], [-6.77, -0.05, 35.5], [-11.35, -0.73, 35.39], [-7.36, -2.03, 35.39], [-9.38, -1.44, 35.26], [-7.96, -4.02, 35.26], [-8.7, 0.57, 33.44], [-9.99, -3.33, 33.46], [-7.09, -1.92, 33.43], [-3.65, -3.47, 33.47], [-8.0, -4.04, 31.79], [-9.29, -1.42, 31.73], [-7.35, -1.98, 31.42], [-11.37, -0.66, 31.39], [-6.77, -0.03, 31.22], [-5.28, -2.62, 31.3], [-6.15, -4.69, 29.74], [-4.48, -1.14, 29.13], [-7.54, -2.48, 29.65], [-10.8, -0.7, 29.63], [-2.75, -1.37, 39.33], [-4.07, 1.26, 39.31], [-2.11, 0.6, 39.26], [-6.05, 1.93, 39.26], [-1.43, 2.56, 39.23], [-0.09, -0.05, 39.22], [-6.08, 8.47, 37.54], [-7.38, -8.56, 37.54], [-2.18, 0.52, 37.36], [-5.95, 1.95, 37.36], [-0.07, -0.01, 35.49], [-1.47, 2.57, 35.5], [-6.06, 1.89, 35.39], [-2.06, 0.58, 35.39], [-4.08, 1.18, 35.26], [-2.67, -1.4, 35.26], [-3.42, 3.17, 33.48], [-4.68, -0.75, 33.43], [-1.88, 0.73, 33.42], [-11.53, -0.83, 33.42], [-2.67, -1.43, 31.85], [-4.1, 1.26, 31.62], [-2.11, 0.61, 31.37], [-6.03, 1.91, 31.4], [-1.52, 2.58, 31.2], [-0.05, 0.02, 31.25], [-6.07, 8.51, 29.43], [-7.41, -8.29, 29.36], [-2.41, 0.1, 29.64], [-5.96, 2.47, 29.63], [-10.7, 1.25, 39.33], [-6.7, -6.59, 39.31], [-10.07, 3.22, 39.26], [-8.68, -5.92, 39.26], [-4.06, -5.3, 39.23], [-8.05, 2.57, 39.22], [-8.7, 0.62, 37.54], [-7.42, 4.53, 37.54], [-10.14, 3.14, 37.36], [-8.58, -5.91, 37.36], [-8.02, 2.61, 35.49], [-4.1, -5.29, 35.5], [-8.69, -5.97, 35.39], [-10.02, 3.2, 35.39], [-6.71, -6.67, 35.26], [-10.63, 1.22, 35.26], [-6.03, -4.68, 33.5], [-7.37, -8.57, 33.45], [-9.84, 3.33, 33.45], [-6.31, 1.78, 33.43], [-10.68, 1.27, 31.67], [-6.75, -6.62, 31.78], [-10.06, 3.2, 31.43], [-8.73, -5.92, 31.43], [-4.05, -5.27, 31.35], [-8.11, 2.58, 31.31], [-8.67, 0.63, 29.39], [-7.48, 4.58, 29.52], [-10.46, 3.28, 29.61], [-8.29, -5.89, 29.61], [-5.41, 3.87, 39.33], [-6.73, 6.49, 39.31], [-4.77, 5.84, 39.26], [-3.38, -3.3, 39.26], [-4.09, 7.79, 39.23], [-2.75, 5.19, 39.22], [-3.41, 3.24, 37.54], [-10.04, -3.32, 37.54], [-4.84, 5.76, 37.36], [-3.28, -3.29, 37.36], [-2.73, 5.22, 35.49], [-4.14, 7.8, 35.5], [-3.4, -3.35, 35.39], [-4.73, 5.82, 35.39], [-6.75, 6.42, 35.26], [-5.33, 3.84, 35.26], [-6.05, 8.44, 33.48], [-7.38, 4.47, 33.46], [-4.47, 6.0, 33.45], [-8.97, -6.12, 33.43], [-5.31, 3.87, 31.87], [-6.74, 6.45, 31.85], [-4.78, 5.87, 31.46], [-3.34, -3.31, 31.48], [-4.17, 7.82, 31.25], [-2.75, 5.27, 31.22], [-3.68, 3.48, 29.48], [-9.92, -3.11, 29.48], [-5.25, 5.53, 29.69], [-2.94, -3.24, 29.64]], "relaxed_positions_A": [[-8.05, -5.01, 7.46], [-10.44, -4.46, 6.75], [-3.81, 0.03, 7.18], [-0.94, 1.81, 7.5], [-5.25, 3.42, 7.31], [-5.69, 7.82, 7.84], [-9.64, -2.3, 7.99], [-4.53, 0.23, 9.65], [-0.58, 0.56, 9.97], [-8.65, -5.49, 10.41], [-4.85, 6.8, 10.57], [-10.28, -2.06, 10.61], [-3.79, 2.4, 10.99], [-7.68, -7.74, 11.31], [-9.46, -5.27, 12.9], [-4.15, 5.51, 13.2], [-12.2, -0.51, 13.57], [-3.07, 1.2, 13.7], [-8.5, -7.56, 13.83], [-8.62, -3.11, 14.19], [-11.23, -2.8, 14.49], [-13.01, -0.33, 16.08], [-9.0, -0.02, 16.38], [-2.5, 4.42, 16.75], [-7.92, -4.34, 16.87], [-4.13, 7.85, 17.0], [-5.55, 1.82, 17.37], [-1.54, 2.13, 17.67], [-3.31, 4.6, 19.26], [-5.92, 4.91, 19.56], [-7.35, -1.11, 19.92], [-4.85, 0.6, 20.05], [-2.35, 2.32, 20.18], [-10.4, -3.71, 20.54], [-5.09, 7.07, 20.85], [-8.13, -0.7, 22.43], [-10.74, -0.53, 22.81], [-4.27, 3.89, 23.18], [-9.77, -4.94, 23.11], [-7.26, -3.06, 23.3], [-8.51, -9.0, 23.51], [-3.1, 1.65, 24.04], [-4.78, 4.09, 25.79], [-8.69, -6.02, 26.01], [-8.98, -1.52, 26.55], [-6.6, -0.02, 26.92], [-3.81, 1.82, 26.64], [-3.84, 6.41, 26.7], [-7.63, -3.63, 26.05], [-6.76, 5.46, 7.46], [-3.81, -4.46, 6.75], [-10.44, 0.03, 7.18], [-7.57, 1.81, 7.5], [-6.55, -7.05, 7.31], [-6.99, -2.65, 7.84], [-3.02, -2.3, 7.99], [-11.16, 0.23, 9.65], [-7.21, 0.56, 9.97], [-7.35, 4.99, 10.41], [-6.14, -3.67, 10.57], [-3.65, -2.06, 10.61], [-10.42, 2.4, 10.99], [-6.39, 2.73, 11.31], [-8.16, 5.2, 12.9], [-5.44, -4.96, 13.2], [-5.57, -0.51, 13.57], [-9.7, 1.2, 13.7], [-7.2, 2.92, 13.83], [-7.33, 7.36, 14.19], [-4.61, -2.8, 14.49], [-6.39, -0.33, 16.08], [-2.37, -0.02, 16.38], [-9.12, 4.42, 16.75], [-6.63, 6.14, 16.87], [-5.42, -2.62, 17.0], [-6.85, -8.65, 17.37], [-8.16, 2.13, 17.67], [-4.61, -5.87, 19.26], [-7.22, -5.56, 19.56], [-6.05, 9.36, 19.92], [-11.47, 0.6, 20.05], [-8.98, 2.32, 20.18], [-3.77, -3.71, 20.54], [-6.39, -3.4, 20.85], [-1.5, -0.69, 22.44], [-4.1, -0.5, 22.83], [-5.58, -6.61, 23.15], [-8.53, 5.55, 23.06], [-5.98, 7.4, 23.3], [-7.24, 1.47, 23.48], [-9.75, 1.61, 24.05], [-6.06, -6.35, 25.76], [-7.39, 4.46, 26.08], [-2.25, -1.43, 26.49], [-13.05, -0.1, 26.9], [-10.35, 1.89, 26.63], [-5.15, -4.01, 26.69], [-6.32, 6.85, 26.03], [-8.05, -4.0, 39.36], [-9.37, -1.37, 39.34], [-7.41, -2.03, 39.29], [-11.35, -0.7, 39.3], [-6.73, -0.07, 39.26], [-5.39, -2.68, 39.25], [-6.05, -4.63, 37.58], [-4.76, -0.72, 37.58], [-7.48, -2.11, 37.4], [-11.25, -0.68, 37.4], [-5.37, -2.64, 35.52], [-6.78, -0.06, 35.53], [-11.36, -0.74, 35.43], [-7.37, -2.05, 35.43], [-9.39, -1.45, 35.29], [-7.97, -4.03, 35.29], [-8.71, 0.57, 33.49], [-10.01, -3.34, 33.49], [-7.08, -1.94, 33.43], [-3.64, -3.48, 33.47], [-8.02, -4.05, 31.8], [-9.29, -1.42, 31.75], [-7.37, -1.98, 31.44], [-11.38, -0.67, 31.41], [-6.75, -0.05, 31.21], [-5.3, -2.66, 31.31], [-6.16, -4.71, 29.76], [-4.51, -1.07, 29.27], [-7.57, -2.47, 29.67], [-10.81, -0.7, 29.65], [-2.76, -1.38, 39.36], [-4.08, 1.25, 39.34], [-2.12, 0.59, 39.29], [-6.06, 1.92, 39.3], [-1.44, 2.55, 39.26], [-0.1, -0.06, 39.25], [-6.09, 8.46, 37.58], [-7.39, -8.57, 37.58], [-2.19, 0.51, 37.4], [-5.96, 1.93, 37.4], [-0.08, -0.02, 35.52], [-1.49, 2.55, 35.53], [-6.07, 1.88, 35.43], [-2.08, 0.57, 35.43], [-4.1, 1.17, 35.29], [-2.68, -1.41, 35.29], [-3.43, 3.17, 33.51], [-4.7, -0.76, 33.47], [-1.89, 0.71, 33.42], [-11.54, -0.85, 33.42], [-2.71, -1.43, 31.82], [-4.11, 1.24, 31.63], [-2.12, 0.61, 31.4], [-6.04, 1.9, 31.42], [-1.53, 2.56, 31.22], [-0.05, 0.0, 31.26], [-6.12, 8.51, 29.51], [-7.42, -8.37, 29.45], [-2.39, 0.15, 29.64], [-5.95, 2.44, 29.65], [-10.71, 1.24, 39.36], [-6.71, -6.61, 39.34], [-10.08, 3.21, 39.29], [-8.69, -5.94, 39.3], [-4.07, -5.31, 39.26], [-8.06, 2.55, 39.25], [-8.72, 0.61, 37.58], [-7.43, 4.52, 37.58], [-10.15, 3.13, 37.4], [-8.59, -5.92, 37.4], [-8.04, 2.59, 35.52], [-4.11, -5.3, 35.53], [-8.7, -5.98, 35.43], [-10.03, 3.19, 35.43], [-6.72, -6.69, 35.29], [-10.64, 1.21, 35.29], [-6.03, -4.68, 33.51], [-7.38, -8.56, 33.48], [-9.85, 3.31, 33.45], [-6.32, 1.76, 33.42], [-10.7, 1.25, 31.69], [-6.75, -6.63, 31.79], [-10.06, 3.18, 31.45], [-8.73, -5.93, 31.45], [-4.06, -5.29, 31.36], [-8.12, 2.57, 31.32], [-8.68, 0.61, 29.45], [-7.46, 4.57, 29.54], [-10.47, 3.25, 29.63], [-8.33, -5.92, 29.62], [-5.42, 3.86, 39.36], [-6.75, 6.48, 39.34], [-4.78, 5.83, 39.29], [-3.39, -3.32, 39.3], [-4.11, 7.78, 39.26], [-2.77, 5.17, 39.25], [-3.42, 3.22, 37.58], [-10.06, -3.33, 37.58], [-4.85, 5.74, 37.4], [-3.29, -3.3, 37.4], [-2.74, 5.21, 35.52], [-4.15, 7.79, 35.53], [-3.41, -3.36, 35.43], [-4.74, 5.81, 35.43], [-6.76, 6.4, 35.29], [-5.34, 3.82, 35.29], [-6.06, 8.44, 33.51], [-7.4, 4.46, 33.48], [-4.48, 5.99, 33.46], [-8.98, -6.14, 33.44], [-5.33, 3.86, 31.89], [-6.73, 6.45, 31.83], [-4.79, 5.85, 31.48], [-3.37, -3.33, 31.49], [-4.17, 7.81, 31.25], [-2.76, 5.25, 31.25], [-3.65, 3.42, 29.56], [-9.95, -3.12, 29.53], [-5.2, 5.5, 29.69], [-2.98, -3.26, 29.65]], "largest_force_eV_per_A": 0.025}, "notes_on_the_results": {"warnings": ["The Fermi level has reached r²SCAN's own conduction band, whose carriers hold it back, so the barriers are less sure. The edges are read just behind the relaxed atoms.", "The joined cell has rearranged, moving an atom of Ga in Ga₂Te₅ by 1.3 Å, and another search could end elsewhere."]}, "run_times": ["structure search with the learned potential PET-MAD and D3 (218 atoms): 679 s on 16 vCPUs (AMD EPYC).", "r²SCAN+rVV10 potentials and edges of a bulk crystal in our DFT code (7 atoms): 7 s on 16 vCPUs (Intel Xeon).", "HSE06 band edges of a bulk crystal in our DFT code (7 atoms): 8 s on 16 vCPUs (AMD EPYC).", "r²SCAN+rVV10 relaxation of a slab in our DFT code, 2 runs (98 to 218 atoms): 184 to 1,116 s each on 16 vCPUs (AMD EPYC, Intel Xeon).", "r²SCAN+rVV10 single point of a slab in our DFT code (218 atoms): 608 s on 60 vCPUs (Intel Xeon).", "r²SCAN+rVV10 single point of a slab in our DFT code (98 atoms): 229 s on 16 vCPUs (AMD EPYC).", "r²SCAN+rVV10 relaxation of a slab in our DFT code, 4 runs (120 to 218 atoms): 498 to 8,797 s each on 16 vCPUs (AMD EPYC).", "r²SCAN+rVV10 single point of a slab in our DFT code, 2 runs (120 atoms): 846 to 1,197 s each on 16 vCPUs (AMD EPYC).", "r²SCAN+rVV10 single point of a slab in our DFT code (218 atoms): 2,084 s on 60 vCPUs (AMD EPYC)."]}